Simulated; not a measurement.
{"material": "amorphous Si₉₁Ta₉ oxide", "family": "silicate, aluminate and oxynitride glasses", "design": {"Al": 0, "Mg": 0, "Sr": 0, "La": 0, "Y": 0, "Sc": 0, "Ta": 9, "Ti": 0, "nitrogen": 0}, "nominal_atomic_percent": {"Si": 29.89, "Ta": 2.96, "O": 67.16}, "method": "One small cell of this glass, which a learned potential quenched from the melt. r²SCAN in the DFT code relaxed the atoms without spin, in a cell whose volume the potential had set, and HSE06 was run on the result. A gap lies between a cell's highest filled and lowest empty levels at Γ, so tail and defect states count. The formation energy is from the elements' crystals and O₂ and N₂ molecules, with no correction. The quench is many orders of magnitude faster than any real melt's, and the glass has no hydrogen or pores, so a deposited film may be denser or lighter. This composition may crystallise or unmix when it is really melted.", "check_against_measurements": "None of these values has been checked against measurements.", "atoms_in_the_cell": {"O": 53, "Si": 24, "Ta": 2}, "shows_crystalline_order": false, "formation_energy_ev_per_atom": -2.891, "r2scan_gap_ev": 4.555, "hse06_gap_ev": 5.802, "relaxation": {"converged": true, "steps": 16, "energy_change_ev": -0.228, "largest_force_left_ev_per_angstrom": 0.04}, "structure_from_the_learned_potential": {"cubic_cell_side_angstrom": 10.694, "positions_angstrom": {"O": [[10.627, 7.739, 2.848], [3.744, 6.765, 6.708], [5.94, 0.148, 7.189], [2.623, 5.251, 3.892], [6.105, 8.472, 8.784], [1.869, 9.741, 3.063], [4.902, 0.277, 9.299], [4.409, 7.171, 4.245], [1.597, 7.93, 8.109], [8.855, 6.035, 6.18], [4.386, 9.557, 0.937], [8.382, 8.71, 0.632], [8.786, 0.789, 4.943], [7.887, 4.198, 7.899], [5.846, 2.714, 8.381], [3.75, 1.692, 7.295], [2.594, 0.524, 5.194], [2.902, 7.174, 2.089], [9.963, 1.729, 8.833], [10.382, 7.488, 9.931], [4.762, 1.515, 1.302], [4.273, 3.439, 3.047], [0.206, 3.38, 1.325], [3.785, 7.138, 9.341], [1.966, 8.647, 10.576], [0.949, 1.216, 0.095], [2.761, 3.168, 0.76], [1.851, 7.655, 4.543], [6.445, 6.945, 5.766], [3.868, 9.173, 7.646], [2.862, 3.106, 5.321], [0.084, 9.95, 9.255], [8.71, 2.858, 2.96], [9.13, 6.315, 1.238], [6.385, 4.726, 10.1], [10.359, 4.071, 7.357], [6.73, 10.536, 1.632], [9.111, 0.427, 0.382], [5.32, 7.026, 0.59], [1.221, 1.98, 7.075], [4.856, 4.825, 5.266], [2.527, 1.528, 2.727], [8.592, 3.365, 5.569], [8.886, 9.969, 2.873], [0.059, 2.602, 4.089], [8.296, 6.71, 3.729], [7.895, 6.829, 9.645], [10.316, 5.087, 3.183], [1.123, 3.436, 9.43], [10.628, 9.556, 4.786], [5.635, 5.508, 7.966], [8.27, 8.743, 5.295], [4.444, 10.551, 3.289]], "Si": [[9.073, 9.93, 4.491], [4.927, 6.424, 5.612], [7.975, 7.115, 5.278], [2.578, 1.804, 6.21], [0.316, 2.809, 8.146], [10.24, 3.517, 2.781], [8.976, 7.345, 0.009], [5.281, 9.729, 8.241], [0.864, 8.69, 3.797], [5.143, 0.027, 1.797], [3.202, 7.716, 7.89], [5.119, 1.344, 8.032], [10.331, 0.628, 9.999], [9.594, 6.471, 2.772], [1.269, 2.813, 0.232], [6.441, 4.183, 8.574], [8.276, 10.119, 1.38], [3.673, 4.122, 4.395], [0.816, 8.517, 9.432], [9.145, 2.308, 4.479], [8.924, 4.478, 6.716], [3.612, 2.453, 1.94], [2.94, 6.816, 3.685], [2.861, 0.216, 3.617]], "Ta": [[3.61, 7.937, 0.539], [6.016, 6.618, 9.56]]}}, "structure_relaxed_by_dft": {"cubic_cell_side_angstrom": 10.694, "positions_angstrom": {"O": [[0.019, 7.724, 2.809], [3.674, 6.837, 6.777], [5.747, 0.088, 6.924], [2.662, 5.272, 3.989], [6.06, 8.438, 8.598], [1.889, 9.747, 3.004], [5.122, 0.364, 9.166], [4.512, 7.075, 4.492], [1.531, 7.909, 8.175], [8.98, 6.051, 6.143], [4.333, 9.628, 0.861], [8.358, 8.707, 0.624], [8.869, 0.794, 4.958], [7.83, 4.355, 7.832], [5.828, 2.761, 7.896], [3.603, 1.622, 7.355], [2.562, 0.492, 5.176], [3.106, 7.2, 2.253], [9.986, 1.692, 8.903], [10.257, 7.426, 9.866], [4.796, 1.559, 1.324], [4.287, 3.472, 3.077], [0.233, 3.386, 1.331], [3.774, 7.159, 9.396], [1.869, 8.43, 0.007], [0.973, 1.205, 0.158], [2.794, 3.183, 0.781], [1.918, 7.71, 4.579], [6.552, 6.932, 5.774], [3.735, 9.252, 7.811], [2.863, 3.061, 5.313], [0.097, 9.911, 9.386], [8.75, 2.854, 2.989], [9.135, 6.3, 1.254], [5.994, 4.728, 9.753], [10.33, 4.07, 7.475], [6.708, 10.514, 1.61], [9.134, 0.434, 0.466], [5.339, 7.066, 0.555], [1.121, 1.977, 7.024], [4.874, 4.735, 5.382], [2.558, 1.546, 2.737], [8.671, 3.37, 5.591], [8.838, 9.935, 2.905], [0.11, 2.631, 4.093], [8.377, 6.78, 3.729], [7.757, 6.746, 9.743], [10.333, 5.089, 3.192], [1.179, 3.378, 9.439], [10.675, 9.558, 4.734], [5.581, 5.64, 7.612], [8.341, 8.767, 5.355], [4.437, 10.535, 3.262]], "Si": [[9.114, 9.932, 4.508], [5.037, 6.297, 5.925], [8.054, 7.137, 5.285], [2.502, 1.773, 6.196], [0.306, 2.78, 8.186], [10.267, 3.524, 2.788], [8.898, 7.314, 0.029], [5.255, 9.745, 8.133], [0.923, 8.682, 3.77], [5.132, 0.05, 1.782], [3.134, 7.759, 7.959], [5.106, 1.339, 7.825], [10.353, 0.614, 10.083], [9.645, 6.484, 2.772], [1.308, 2.797, 0.26], [6.285, 4.26, 8.223], [8.265, 10.107, 1.405], [3.699, 4.117, 4.456], [0.754, 8.44, 9.506], [9.215, 2.312, 4.498], [8.97, 4.513, 6.713], [3.639, 2.487, 1.973], [3.074, 6.827, 3.867], [2.86, 0.215, 3.603]], "Ta": [[3.6, 7.953, 0.635], [5.902, 6.66, 9.506]]}}, "run_times": ["a learned potential's quench at 7 K/ps in LAMMPS, 4 melts to a run, 4 runs (399 to 402 atoms): 3,241 to 3,907 s each on 4 vCPUs (AMD EPYC).", "a learned potential's quench of 6 small cells in LAMMPS (79 atoms): 209 s on 4 vCPUs (AMD EPYC).", "r²SCAN relaxation, 6 runs (79 to 80 atoms): 22 to 82 s each on 16 vCPUs (AMD EPYC, Intel Xeon).", "r²SCAN single point, 6 runs (79 to 80 atoms): 5 to 14 s each on 16 vCPUs (AMD EPYC, Intel Xeon).", "HSE06 single point, 6 runs (79 to 80 atoms): 13 to 33 s each on 16 vCPUs (AMD EPYC, Intel Xeon)."]}